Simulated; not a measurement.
{"series": "Core-level shifts of the host's atoms around a guest on a site of Zn next to a vacancy of O in crystalline InGaZnO₄, with Ga and Zn ordered in rows", "what_changes": "the guest and the charge, and with them at times the shape or the kind of site", "about": "These values are gathered from the members' own records, and the series may have further members that aren't given here. A pair of members is compared in the methods that have both. The methods disagree on it if two put it in opposite orders, each by more than any stated margin, and it's otherwise too close to tell if one is within that margin. Signs are counted likewise. A percentage is null where the mean size is within the margin. Agreement between methods doesn't show that they're right.", "quantities": [{"quantity": "the O 1s shift of any O that is bonded to H, or else of the defect's own O, or else of the one whose bonds it changes most, or if our count of bonds finds none, of the one within 5.5 Å that has the largest initial-state shift, against its own site in the perfect crystal (or, if it's on none, the mean of the sites), in eV", "methods_and_checks": ["Each is a ΔSCF shift in VASP, with a whole core hole, on r²SCAN's structure in a cell of 168 sites, and is positive for a higher binding energy. A small v is a vacancy. This method missed its lab check: r²SCAN's shifts of hosts' atoms were a mean 56% off those measured for the same bonds at surfaces, at interfaces and in films, mostly too large at charged defects and too small at neutral ones, and its shifts of guests were 89% off. That of Si–H in silicon had the wrong sign, and no metal's line was checked."], "members": [{"member": "Li_Zn–v_O(+1)", "note": "The O is on or near a site of its own, 1.9 Å from the nearest part of the defect, and has 1 Ga at 1.89 Å, 1 Li at 1.91 Å, 1 Zn at 1.99 Å and 1 In at 2.37 Å. The empty site of O is of kind 3 of 4, which has 1 Zn at 1.98 Å and 3 In at 2.15 to 2.17 Å in the perfect crystal. Another O's initial-state shift in r²SCAN is the other way, +0.76 eV against this one's -0.06.", "r²SCAN": -0.22, "HSE06": -0.21, "PBEsol": -0.25}, {"member": "Li_Zn–v_O(-1)", "note": "The O is on or near a site of its own, 1.9 Å from the nearest part of the defect, and has 2 Ga at 1.86 to 2.10 Å, 1 Li at 1.92 Å and 1 Zn at 1.95 Å. The empty site of O is of kind 3 of 4, which has 1 Zn at 1.98 Å and 3 In at 2.15 to 2.17 Å in the perfect crystal.", "r²SCAN": -0.69, "HSE06": -0.71, "PBEsol": -0.67}], "agreement": {"margin": 0.1, "all methods": {"on_each_member's_sign": {"agree": 2, "disagree": 0}, "on_each_pair's_order": {"agree": 1, "disagree": 0}}, "HSE06 against r²SCAN": {"on_each_member's_sign": {"agree": 2, "disagree": 0}, "on_each_pair's_order": {"agree": 1, "disagree": 0}, "mean_difference": -0.005, "mean_absolute_difference_as_percent_of_the_mean_size": 3.3, "mean_absolute_difference_in_changes_between_members_as_percent_of_their_mean_size": 6.4}, "PBEsol against r²SCAN": {"on_each_member's_sign": {"agree": 2, "disagree": 0}, "on_each_pair's_order": {"agree": 1, "disagree": 0}, "mean_difference": -0.005, "mean_absolute_difference_as_percent_of_the_mean_size": 5.5, "mean_absolute_difference_in_changes_between_members_as_percent_of_their_mean_size": 10.6}}}, {"quantity": "the In 3d shift of the defect's own In, or else of the one whose bonds it changes most, or if our count of bonds finds none, of the one within 5.5 Å that has the largest initial-state shift, against its own site in the perfect crystal (or, if it's on none, the mean of the sites), in eV", "methods_and_checks": ["Each is a ΔSCF shift in VASP, with a whole core hole, on r²SCAN's structure in a cell of 168 sites, and is positive for a higher binding energy. A small v is a vacancy. This method missed its lab check: r²SCAN's shifts of hosts' atoms were a mean 56% off those measured for the same bonds at surfaces, at interfaces and in films, mostly too large at charged defects and too small at neutral ones, and its shifts of guests were 89% off. That of Si–H in silicon had the wrong sign, and no metal's line was checked."], "members": [{"member": "Li_Zn–v_O(+1)", "note": "The In is on or near a site of its own, 2.4 Å from the nearest part of the defect, and has 5 O at 2.10 to 2.21 Å. The empty site of O is of kind 3 of 4, which has 1 Zn at 1.98 Å and 3 In at 2.15 to 2.17 Å in the perfect crystal.", "r²SCAN": 0.72, "HSE06": 0.78, "PBEsol": 0.69}, {"member": "Li_Zn–v_O(-1)", "note": "The In is on or near a site of its own, 2.0 Å from the nearest part of the defect, and has 5 O at 2.22 to 2.27 Å. The empty site of O is of kind 3 of 4, which has 1 Zn at 1.98 Å and 3 In at 2.15 to 2.17 Å in the perfect crystal.", "r²SCAN": -0.57, "HSE06": -0.61, "PBEsol": -0.49}], "agreement": {"margin": 0.1, "all methods": {"on_each_member's_sign": {"agree": 2, "disagree": 0}, "on_each_pair's_order": {"agree": 1, "disagree": 0}}, "HSE06 against r²SCAN": {"on_each_member's_sign": {"agree": 2, "disagree": 0}, "on_each_pair's_order": {"agree": 1, "disagree": 0}, "mean_difference": 0.01, "mean_absolute_difference_as_percent_of_the_mean_size": 7.8, "mean_absolute_difference_in_changes_between_members_as_percent_of_their_mean_size": 7.8}, "PBEsol against r²SCAN": {"on_each_member's_sign": {"agree": 2, "disagree": 0}, "on_each_pair's_order": {"agree": 1, "disagree": 0}, "mean_difference": 0.025, "mean_absolute_difference_as_percent_of_the_mean_size": 8.5, "mean_absolute_difference_in_changes_between_members_as_percent_of_their_mean_size": 8.5}}}]}